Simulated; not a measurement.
{"property": "nucleation of a metal on a surface: a small cluster, flat against heaped", "metal": "Ru", "atoms": 2, "substrate": "Pt(111)", "series": ["Ru clusters on Pt(111), by the number of atoms", "Clusters of 2 atoms on Pt(111), by the metal", "Clusters of 2 Ru atoms, by the substrate"], "slab": "The slab was cut from the bulk crystal, and its lowest 32 atoms are held. Its cell has 64 atoms.", "method": "Plane-wave PAW DFT, with a dipole correction, a 3×3 k-mesh and 0.15 eV of Gaussian smearing, from which the energies are extrapolated to none. r²SCAN+rVV10 (cutoff 570 eV) chose the structures. RPBE (420 eV) and PBEsol (420 eV) relaxed those again wherever they give a value, with no wider search. Each of these has its own lattice constant. In the DFT code each final energy had a search for lower electronic states with collinear spins, which doesn't try every magnetic order. There is no spin–orbit, zero-point or thermal term, and no vibrations were calculated. The free atom is in each method's lowest state, which needn't be the real atom's.", "search": "The learned potentials PET-MAD-S v1.6.0 and PET-OMat-S v1.0.0 (with D3) relaxed 200 random, grown and altered starts, and any that split or came within 4.3 Å of its periodic image was dropped. r²SCAN+rVV10 at 450 eV on a 2×2 k-mesh shifted off Γ began to relax 5 of their low structures, and went on with 3, of which 2 had the full settings. A potential also chose some of the relaxations' steps, but every structure here ends on DFT's own forces (at most 0.06 eV/Å, or 0.08 in the other relaxed methods).", "definitions": "A cluster is heaped if an atom sits on top of others, or stands over 1.2 Å above one and clearly further from the slab, so an upright one counts. Any other is called flat, and can be tilted, puckered or even three-dimensional. Either may be a saddle. One under which a bond of the slab has parted counts apart, as reacted. Reactions, alloying and defects weren't searched for. But for their difference, the energies are of the lower of flat and heaped, and a positive binding is a gain.", "known_errors": "This method missed our own marks against measurements. In r²SCAN+rVV10, dimers' binding on metals had a median error of 47% (0.09 eV; always guessing the measured median gives 34%), too strong in 6 of 14, with the right sign in 10 of 11 changes over 0.1 eV. Lone atoms' binding, nearly all on metals, had a median error of 26% (0.53 eV; always guessing the measured median gives 15%), too strong in 21 of 26, with the right sign in 48 of 62 changes over 0.1 eV. Whether the flat cluster of six is the lower gave the observed wetting in 50 of 59 pairs, and wrongly said 'wets' in 9 and 'does not wet' in 0, while guessing that metals alone are wetted gets 50. No nitride, silica or passivated face was among these. A search of twice the effort from another seed, on 25 random pairs of this sort, ended over 0.1 eV lower for 8 of 129 structures and as much higher for 1 (by at most 1.2 eV, or 11% of that one's binding against free atoms). It found 6 forms that the first hadn't, and missed 3. With a denser mesh (and a metal one layer thicker) or a wider sheet, the binding per atom of 12 clusters of four against free atoms moved by at most 0.09 eV (2%). Heaped less flat moved by at most 0.11 eV (10% of its mean size), but for one case whose new search missed the lowest heap, by 2.0 eV.", "doubts": ["Some of these results are doubtful; see the notes after them."], "energies_eV": {"heaped less flat, for the whole cluster (positive if flat is lower)": {"r²SCAN+rVV10": 2.48, "RPBE": 1.84, "PBEsol": 2.37}, "binding per atom, against lone adatoms": {"r²SCAN+rVV10": 0.11, "RPBE": 0.25, "PBEsol": 0.47}, "binding of the last atom, against a lone adatom": {"r²SCAN+rVV10": 0.22, "RPBE": 0.5, "PBEsol": 0.93}, "energy per atom over the bulk metal": {"r²SCAN+rVV10": 1.74, "RPBE": 1.66, "PBEsol": 2.03}, "binding per atom, against free atoms": {"r²SCAN+rVV10": 4.93, "RPBE": 4.32, "PBEsol": 5.74}}, "agreement_on_the_sign": {"heaped less flat, for the whole cluster (positive if flat is lower)": "all 3 methods agree", "binding per atom, against lone adatoms": "all 3 methods agree"}, "changes_of_form": ["The methods' values for the flat cluster are of unlike magnetic states, whose atoms' moments sum to 4.0 μB in r²SCAN+rVV10, 2.1 μB in RPBE and 0.0 μB in PBEsol."], "structures_in_r²SCAN+rVV10": {"surface_cell_ang": [[11.1, 0.0], [5.55, 9.62]], "flat": {"shape": "a line", "raised_atoms": 0, "distances_between_neighbours_ang": [2.35], "each_atom's_nearest_in_the_slab_ang": ["Pt 2.47, Pt 2.55, Pt 2.66", "Pt 2.47, Pt 2.55, Pt 2.66"], "heights_over_the_clean_slab's_highest_atom_but_H_ang": [1.92, 1.92], "largest_move_of_a_slab_atom_but_H_ang": 0.2, "bader_charge_e": 0.71, "atoms'_Hirshfeld_moments_muB": [2.0, 2.0], "moment_of_the_cell_muB": 5.2, "work_function_eV": 4.8, "binding_within_the_cluster_lifted_off_and_frozen_eV": 2.71, "binding_of_that_frozen_cluster_to_the_slab_eV": 7.15, "distance_to_its_periodic_image_ang": 8.8, "atoms_from_its_middle_ang": ["Ru 0.59 1.02 0.00", "Ru -0.59 -1.02 0.00"], "nearest_slab_atoms_ang": ["Pt 0.69 -2.00 -1.87", "Pt 2.07 0.40 -1.87", "Pt -0.98 0.56 -1.96", "Pt 0.57 2.95 -1.83", "Pt -2.27 -1.97 -1.83"]}, "heaped": {"shape": "a line", "raised_atoms": 1, "distances_between_neighbours_ang": [2.12], "each_atom's_nearest_in_the_slab_ang": ["Pt 4.02", "Pt 2.44, Pt 2.45, Pt 2.45"], "heights_over_the_clean_slab's_highest_atom_but_H_ang": [3.8, 1.72], "largest_move_of_a_slab_atom_but_H_ang": 0.16, "bader_charge_e": 0.54, "atoms'_Hirshfeld_moments_muB": [2.3, 0.5], "moment_of_the_cell_muB": 1.0, "work_function_eV": 4.57, "binding_within_the_cluster_lifted_off_and_frozen_eV": 2.79, "binding_of_that_frozen_cluster_to_the_slab_eV": 4.58, "distance_to_its_periodic_image_ang": 11.0, "atoms_from_its_middle_ang": ["Ru -0.17 0.10 1.04", "Ru 0.17 -0.10 -1.04"], "nearest_slab_atoms_ang": ["Pt -1.33 0.77 -2.75", "Pt 0.19 -1.88 -2.73", "Pt 1.72 0.77 -2.73"]}}, "lone_adatom": {"binding_against_the_free_atom_eV": {"r²SCAN+rVV10": 4.82, "RPBE": 4.07, "PBEsol": 5.27}, "in_r²SCAN+rVV10": {"each_atom's_nearest_in_the_slab_ang": ["Pt 2.46, Pt 2.46, Pt 2.46"], "heights_over_the_clean_slab's_highest_atom_but_H_ang": [1.78], "largest_move_of_a_slab_atom_but_H_ang": 0.17, "bader_charge_e": 0.53, "atoms'_Hirshfeld_moments_muB": [2.7], "moment_of_the_cell_muB": 7.3, "work_function_eV": 5.05}}, "free_atom's_unpaired_electrons": {"r²SCAN+rVV10": 4.0, "RPBE": 4.0, "PBEsol": 4.0}, "bulk_metal_cohesive_energy_eV": {"r²SCAN+rVV10": 6.67, "RPBE": 5.98, "PBEsol": 7.77}, "clean_slab_in_r²SCAN+rVV10": {"work_function_eV": 5.83}, "notes_on_the_results": {"doubts": ["Under the lone adatom, the slab's own moment changed by +5 μB in r²SCAN+rVV10.", "The program questioned the state or energy of the clean slab in r²SCAN+rVV10 (unconfirmed_nonmagnetic_state)."]}, "run_times": ["search for a cluster's structures on the learned potential PET-MAD-S v1.6.0, 2 runs (65 to 66 atoms): 198 to 284 s each on 8 vCPUs (AMD EPYC).", "search for a cluster's structures on the learned potential PET-OMat-S v1.0.0, 2 runs (65 to 66 atoms): 92 to 145 s each on 8 vCPUs (AMD EPYC).", "r²SCAN+rVV10 points of a first look at a cluster (first steps chosen on PET-MAD-S v1.6.0, corrected to them), in the DFT code, 5 runs (65 to 66 atoms): 534 to 694 s each on 8 vCPUs (Intel Xeon).", "r²SCAN+rVV10 points of a first look at a cluster (first steps chosen on PET-OMat-S v1.0.0, corrected to them), in the DFT code, 4 runs (65 to 66 atoms): 295 to 608 s each on 8 vCPUs (AMD EPYC, Intel Xeon).", "r²SCAN+rVV10 points that relax a cluster (first steps chosen on PET-OMat-S v1.0.0, corrected to them), in the DFT code, 2 runs (66 atoms): 141 to 165 s each on 8 vCPUs (AMD EPYC, Intel Xeon).", "r²SCAN+rVV10 points that relax a cluster, with the search for lower states (first steps chosen on PET-OMat-S v1.0.0, corrected to them), in the DFT code (66 atoms): 3,407 s on 16 vCPUs (Intel Xeon).", "r²SCAN+rVV10 points that relax a cluster, with the search for lower states (first steps chosen on PET-MAD-S v1.6.0, corrected to them), in the DFT code, 2 runs (65 to 66 atoms): 1,040 to 2,633 s each on 16 vCPUs (AMD EPYC, Intel Xeon).", "RPBE points that relax a cluster, with the search for lower states (first steps chosen on PET-OMat-S v1.0.0, corrected to them), in the DFT code (66 atoms): 512 s on 16 vCPUs (Intel Xeon).", "PBEsol points that relax a cluster, with the search for lower states (first steps chosen on PET-OMat-S v1.0.0, corrected to them), in the DFT code (66 atoms): 1,134 s on 16 vCPUs (Intel Xeon).", "r²SCAN+rVV10 single points of a cluster lifted off its slab, with the search for lower states, in the DFT code, 2 runs (2 atoms): 195 to 237 s each on 8 vCPUs (Intel Xeon).", "RPBE points that relax a cluster, with the search for lower states (first steps chosen on PET-MAD-S v1.6.0, corrected to them), in the DFT code, 2 runs (65 to 66 atoms): 538 to 1,032 s each on 16 vCPUs (AMD EPYC, Intel Xeon).", "PBEsol points that relax a cluster, with the search for lower states (first steps chosen on PET-MAD-S v1.6.0, corrected to them), in the DFT code, 2 runs (65 to 66 atoms): 370 to 412 s each on 16 vCPUs (AMD EPYC, Intel Xeon).", "r²SCAN+rVV10 relaxation of a bulk metal in the DFT code, 2 runs (1 to 2 atoms): 10 to 21 s each on 8 vCPUs (AMD EPYC).", "r²SCAN+rVV10 relaxation of a clean slab (64 atoms): 1,305 s on 16 vCPUs (AMD EPYC).", "test of whether clusters break a slab's bonds, on the learned potential PET-MAD-S v1.6.0 (68 atoms): 216 s on 4 vCPUs (AMD EPYC).", "test of whether clusters break a slab's bonds, on the learned potential PET-OMat-S v1.0.0 (68 atoms): 109 s on 4 vCPUs (AMD EPYC).", "r²SCAN+rVV10 points that relax a cluster (first steps chosen on PET-MAD-S v1.6.0, corrected to them), in the DFT code (65 atoms): 199 s on 8 vCPUs (Intel Xeon).", "RPBE relaxation of a bulk metal in the DFT code, 2 runs (1 to 2 atoms): 8 s each on 8 vCPUs (AMD EPYC).", "RPBE relaxation of a clean slab, 2 runs (64 atoms): 14 to 230 s each on 16 vCPUs (AMD EPYC).", "PBEsol relaxation of a bulk metal in the DFT code, 2 runs (1 to 2 atoms): 7 to 8 s each on 8 vCPUs (AMD EPYC).", "PBEsol relaxation of a clean slab, 2 runs (64 atoms): 18 to 236 s each on 16 vCPUs (AMD EPYC).", "r²SCAN+rVV10 single point of a clean slab, with the search for lower states, in the DFT code (64 atoms): 1,321 s on 16 vCPUs (AMD EPYC).", "r²SCAN+rVV10 states of a free atom in the DFT code (1 atoms): 60 s on 8 vCPUs (AMD EPYC).", "RPBE single point of a clean slab, with the search for lower states, in the DFT code (64 atoms): 271 s on 16 vCPUs (AMD EPYC).", "RPBE states of a free atom in the DFT code (1 atoms): 16 s on 8 vCPUs (AMD EPYC).", "PBEsol single point of a clean slab, with the search for lower states, in the DFT code (64 atoms): 246 s on 16 vCPUs (AMD EPYC).", "PBEsol states of a free atom in the DFT code (1 atoms): 14 s on 8 vCPUs (AMD EPYC)."]}